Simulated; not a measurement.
{"material": "Pm-3m SmRh(110) on R-3m RbDyO₂(10-14)", "family": "metals on semiconductors and insulators", "design": {"substrate": "RbDyO2", "film": "SmRh", "fit": 1}, "method": "One abrupt interface between two stoichiometric slabs in vacuum, at 0 K, with the film strained to the substrate. Indices are on the axes of each space group's standard setting. Each crystal was relaxed beforehand in r²SCAN+rVV10 in VASP. The learned potential PET-MAD ranked its faces and endings, and with D3 chose the arrangement, and but for magnetic metals and some other magnets set the film's thinning and inner displacements and each slab's far face, which DFT holds as they are. r²SCAN+rVV10 in our DFT code (PAW, 480 eV, dipole correction) relaxed up to 6 Å on each side of the interface, and the same atoms of each slab alone, for up to three pairs of endings. The values are those of the pair with the highest work of separation less the cost of its two cuts, which is the potential's less what the bare slabs gain in DFT. Band edges are those of the unstrained bulk crystals in HSE06, plus any spin–orbit shift from r²SCAN in VASP, lined up by the atoms' potentials in each slab's middle, and followed to the interface along any field there.", "check_against_measurements": {"summary": "The barriers were compared with published measurements on 249 pairs, whatever face was measured and with a pair's two barriers related by its measured gap, and were 0.45 eV off for electrons and 0.53 for holes (root mean square), with the largest misses on wide gaps. Their differences between two substrates under one metal beat predicting none, though for electrons only narrowly without the gaps of over 5 eV, but those between two metals on one substrate didn't: they were 0.44 eV off against 0.38, though 70% of those measured at 0.2 eV or more had the right sign. The works were compared with those of 62 pairs, mostly from liquid drops on ceramics or glass and then raised by 28% (the median by which the solid metals' calculated surface energies exceed their liquids' measured surface tensions), and were 0.76 J/m² too high on average, most of all on nitrides, SiC and diamond, and their differences were worse than predicting none (1.04 against 0.54 J/m²). The dipole is unchecked. Where two metals' barriers were calculated to differ by 0.65 eV or more, the measured difference was typically a third of that, so a ranking of metals is the calculation's, and may not hold in real contacts. The 25 electron barriers that were calculated at 0.6 eV or less, with 1.5 eV or more for holes, were 0.5 eV too low on average. About a fifth of the library was added after this comparison: most of its magnets, ordered alloys and semimetals, every crystal of over 24 atoms, and those with Pr, Nd or a noble gas. Eleven electron barriers with those metals, seven of them Cr's, were then 0.77 eV off, or 0.43 without Cr on BN, which was 2.2 eV too low. Three more were stopped unfinished.", "properties": {"electron barrier": {"bar": "missed, with an error in a change of substrate of 0.63 eV, against a bar of 0.40 and 1.31 for predicting no change", "least_change_taken_as_resolved": "0.65 eV"}, "hole barrier": {"bar": "missed, with an error in a change of substrate of 0.80 eV, against a bar of 0.40 and 1.71 for predicting no change", "least_change_taken_as_resolved": "0.8 eV"}}, "failed": {"a barrier's change between two metals on one substrate": "an error of 0.44 eV, against a bar of 0.40 and 0.38 for predicting no change", "work of separation": "an error in a change of 1.04 J/m², against a bar of 0.45 and 0.54 for predicting no change"}}, "warnings": ["The 4f electrons of Sm and Dy are held in the core, as for a trivalent atom, by pslibrary's PAW files with an added f projector that was set by agreement with VASP.", "Nothing tests how far the two crystals would react in time, or whether this interface could be grown. Other faces, endings or oxygen contents can give very different values."], "caution": "Some of these results are doubtful; see the notes after them.", "substrate": {"formula": "RbDyO2", "space_group": "R-3m", "lattice_lengths_A": [3.466, 3.466, 19.428], "face": "(10-14)", "cells_in_the_ending": 1, "outer_planes_before_relaxing": "RbDyO, O at 0.5 Å, RbDyO at 2.7 Å", "on_the_relaxed_bare_face": "each element's outermost atom lies at a depth of 0.0 Å for Rb, 0.2 Å for O and 0.5 Å for Dy", "hse06_gap_eV": 5.04, "r2scan_rvv10_gap_without_spin_orbit_coupling_eV": 4.04, "spin_orbit_coupling_included": true, "bare_ionisation_energy_eV": 4.73, "bare_electron_affinity_eV": -0.31}, "film": {"formula": "SmRh", "space_group": "Pm-3m", "lattice_lengths_A": [3.468, 3.468, 3.468], "face": "(110)", "cells_in_the_ending": 1, "outer_planes_before_relaxing": "SmRh, SmRh at 2.5 Å", "on_the_relaxed_bare_face": "each element's outermost atom lies at a depth of 0.0 Å for Sm and 0.2 Å for Rh", "note": "The lattice lengths are the unstrained crystal's, and the bare levels the strained film's.", "bare_work_function_eV": 3.58}, "fit": "3 cells of SmRh(110) on 2 of RbDyO₂(10-14), with [001] along [1-210], in 52.8 Å² and 94 atoms; the film is strained by +3.5% and −0.1% in the plane and −1.6% along its normal", "values": {"electron_barrier_eV": 1.17, "hole_barrier_eV": 3.87, "work_of_separation_J_per_m2": 1.19, "shortest_distance_across_A": 2.34, "interface_dipole_eV": 2.72}, "standard_errors": {}, "definitions": {"electron_barrier_eV": "The substrate's conduction edge less the Fermi level.", "hole_barrier_eV": "The Fermi level less the substrate's valence edge.", "work_of_separation_J_per_m2": "The energy to part the interface into two relaxed slabs, with the film still strained.", "shortest_distance_across_A": "The shortest distance between an atom of the substrate and one of the film.", "interface_dipole_eV": "How far joining raises the film's levels against the substrate's, from where a common vacuum level puts them."}, "search": ["the learned potential PET-MAD, with D3's dispersion, relaxed 32 placings, and has a work of separation of 1.22 J/m² for this one", "RbDyO₂ ends, before relaxing and in one cell of its face, in RbDyO, O at 0.5 Å, RbDyO at 2.7 Å", "SmRh ends, before relaxing and in one cell of its face, in SmRh, SmRh at 2.5 Å", "the potential has no spin, and was given Y in place of Dy and Y in place of Sm"], "other_endings": [], "bonding": "shortest distance across 2.34 Å (Sm–O, the film's atom first); contacts within 1.17 times their covalent radii and 0.7 Å of both atoms' shortest: Sm–O 5.7 per nm² at 2.34–2.71 Å, Rh–Dy 3.8 per nm² at 3.04–3.17 Å, Rh–Rb 3.8 per nm² at 3.14–3.78 Å", "structure": {"cell_A": [[3.466, 0.0, 0.0], [0.0, 15.226, 0.0], [0.0, 0.0, 44.8]], "symbols": "O Rb Dy O O Rb Dy O O Rb Dy O O Rb Dy O O Rb Dy O O Rb Dy O O Rb Dy O O Rb Dy O O Rb Dy O O Rb Dy O O Rb Dy O O Rb Dy O O Rb Dy O O Rb Dy O O Rb Dy O O Rb Dy O Sm Rh Sm Rh Sm Rh Sm Rh Sm Rh Sm Rh Sm Rh Sm Rh Sm Rh Sm Rh Sm Rh Sm Rh Sm Rh Sm Rh Sm Rh", "substrate_atoms": 64, "positions_from_the_learned_potential_A": [[3.46, 6.51, 7.51], [1.74, 4.13, 7.23], [1.73, 0.28, 7.77], [3.46, 1.85, 7.88], [1.73, 0.47, 9.95], [0.0, 5.7, 10.16], [3.47, 2.0, 10.16], [1.73, 3.46, 10.44], [3.47, 2.03, 12.5], [1.73, 7.33, 12.75], [1.73, 3.53, 12.75], [3.47, 5.03, 12.99], [1.73, 3.61, 15.05], [3.47, 1.3, 15.3], [3.47, 5.11, 15.3], [1.73, 6.61, 15.55], [3.47, 5.19, 17.6], [1.73, 2.88, 17.85], [1.73, 6.68, 17.85], [3.47, 0.57, 18.1], [1.73, 6.76, 20.16], [3.47, 4.46, 20.41], [3.47, 0.65, 20.41], [1.73, 2.15, 20.66], [0.0, 0.73, 22.69], [1.74, 6.01, 23.0], [1.73, 2.23, 22.87], [0.0, 3.76, 23.21], [1.74, 2.22, 25.07], [0.0, 0.2, 25.49], [0.0, 3.58, 25.47], [1.74, 5.0, 25.98], [3.46, 14.12, 7.51], [1.74, 11.75, 7.23], [1.73, 7.9, 7.77], [3.46, 9.46, 7.88], [1.73, 8.08, 9.95], [0.0, 13.31, 10.16], [3.47, 9.62, 10.16], [1.73, 11.07, 10.44], [3.47, 9.64, 12.5], [1.73, 14.95, 12.75], [1.73, 11.14, 12.75], [3.47, 12.64, 12.99], [1.73, 11.22, 15.05], [3.47, 8.91, 15.3], [3.47, 12.72, 15.3], [1.73, 14.22, 15.55], [3.47, 12.8, 17.6], [1.73, 10.49, 17.85], [1.73, 14.3, 17.85], [3.47, 8.18, 18.1], [1.73, 14.38, 20.16], [3.47, 12.07, 20.41], [3.47, 8.26, 20.41], [1.73, 9.76, 20.66], [0.0, 8.37, 22.8], [1.74, 13.68, 23.0], [1.73, 9.83, 23.04], [3.47, 11.3, 23.4], [1.74, 10.01, 25.71], [0.01, 7.39, 25.63], [0.0, 11.59, 25.7], [1.74, 13.15, 25.83], [1.74, 4.4, 37.57], [0.01, 1.86, 37.38], [1.75, 1.86, 35.24], [0.01, 4.4, 35.33], [1.74, 4.4, 32.94], [0.01, 1.86, 32.94], [1.75, 1.83, 30.44], [0.01, 4.48, 30.62], [1.74, 4.77, 28.21], [0.01, 2.42, 28.39], [1.74, 14.55, 37.57], [0.01, 12.01, 37.38], [1.75, 12.01, 35.24], [0.01, 14.55, 35.33], [1.74, 14.55, 32.94], [0.01, 12.01, 32.94], [1.75, 11.97, 30.76], [0.01, 14.44, 30.5], [1.74, 13.87, 28.02], [0.01, 11.82, 28.63], [1.74, 9.48, 37.57], [0.01, 6.93, 37.38], [1.75, 6.94, 35.24], [0.01, 9.47, 35.33], [1.74, 9.48, 32.94], [0.01, 6.94, 32.94], [1.74, 7.02, 30.72], [0.01, 9.51, 30.62], [1.74, 9.56, 28.09], [0.01, 7.24, 28.63]], "relaxed_positions_A": [[3.46, 6.51, 7.51], [1.74, 4.13, 7.23], [1.73, 0.28, 7.77], [3.46, 1.85, 7.88], [1.73, 0.47, 9.95], [0.0, 5.7, 10.16], [3.47, 2.0, 10.16], [1.73, 3.46, 10.44], [3.47, 2.03, 12.5], [1.73, 7.33, 12.75], [1.73, 3.53, 12.75], [3.47, 5.03, 12.99], [1.73, 3.61, 15.05], [3.47, 1.3, 15.3], [3.47, 5.11, 15.3], [1.73, 6.61, 15.55], [3.47, 5.19, 17.6], [1.73, 2.88, 17.85], [1.73, 6.68, 17.85], [3.47, 0.57, 18.1], [1.73, 6.76, 20.16], [3.47, 4.46, 20.41], [3.47, 0.65, 20.41], [1.73, 2.15, 20.66], [0.0, 0.73, 22.68], [1.73, 6.02, 22.99], [1.73, 2.22, 22.89], [0.0, 3.74, 23.2], [1.73, 2.22, 25.07], [0.0, 0.22, 25.57], [0.0, 3.61, 25.45], [1.73, 5.03, 25.88], [3.46, 14.12, 7.51], [1.74, 11.75, 7.23], [1.73, 7.9, 7.77], [3.46, 9.46, 7.88], [1.73, 8.08, 9.95], [0.0, 13.31, 10.16], [3.47, 9.62, 10.16], [1.73, 11.07, 10.44], [3.47, 9.64, 12.5], [1.73, 14.95, 12.75], [1.73, 11.14, 12.75], [3.47, 12.64, 12.99], [1.73, 11.22, 15.05], [3.47, 8.91, 15.3], [3.47, 12.72, 15.3], [1.73, 14.22, 15.55], [3.47, 12.8, 17.6], [1.73, 10.49, 17.85], [1.73, 14.3, 17.85], [3.47, 8.18, 18.1], [1.73, 14.38, 20.16], [3.47, 12.07, 20.41], [3.47, 8.26, 20.41], [1.73, 9.76, 20.66], [0.0, 8.36, 22.75], [1.73, 13.69, 23.0], [1.73, 9.84, 23.03], [3.47, 11.32, 23.32], [1.73, 9.98, 25.49], [0.0, 7.44, 25.56], [0.0, 11.54, 25.6], [1.74, 13.08, 25.77], [1.74, 4.31, 37.74], [0.01, 1.77, 37.55], [1.74, 1.77, 35.41], [0.01, 4.31, 35.5], [1.74, 4.31, 33.1], [0.0, 1.77, 33.1], [1.74, 1.77, 30.51], [0.0, 4.49, 30.76], [1.74, 4.87, 28.21], [0.0, 2.65, 28.47], [1.74, 14.46, 37.74], [0.01, 11.92, 37.55], [1.74, 11.92, 35.41], [0.01, 14.46, 35.5], [1.74, 14.46, 33.1], [0.0, 11.92, 33.1], [1.74, 11.93, 30.86], [0.0, 14.39, 30.62], [1.74, 13.76, 28.03], [0.0, 11.71, 28.64], [1.74, 9.39, 37.74], [0.01, 6.84, 37.55], [1.74, 6.85, 35.41], [0.01, 9.38, 35.5], [1.74, 9.39, 33.1], [0.0, 6.85, 33.1], [1.74, 6.95, 30.84], [0.0, 9.47, 30.74], [1.74, 9.49, 28.16], [0.0, 7.25, 28.69]], "largest_force_eV_per_A": 0.042}, "notes_on_the_results": {"known_limit": "Against measurements of liquid metals on crystals with a gap, this method's works of separation did worse than predicting no change. They are those of ideal, clean faces, and can be many times the measured ones, above all on diamond, SiC and nitrides. Where our DFT code holds a lanthanide's 4f shell in the core, it uses pslibrary's PAW files with an added f projector. That projector was set by agreement with VASP, so a repeat in VASP isn't wholly independent. ", "warnings": ["The slab of RbDyO₂ carries a field, by which its levels are put 0.25 eV lower at the interface than in its middle. The values are less sure for that."]}, "run_times": ["structure search with the learned potential PET-MAD and D3 (94 atoms): 155 s on 16 vCPUs (AMD EPYC).", "r²SCAN+rVV10 potentials and edges of a bulk crystal in our DFT code (4 atoms): 6 s on 16 vCPUs (AMD EPYC).", "HSE06 band edges of a bulk crystal in our DFT code (4 atoms): 16 s on 16 vCPUs (AMD EPYC).", "r²SCAN+rVV10 relaxation of a slab in our DFT code (94 atoms): 2,648 s on 16 vCPUs (AMD EPYC).", "r²SCAN+rVV10 single point of a slab in our DFT code (94 atoms): 2,231 s on 16 vCPUs (Intel Xeon).", "r²SCAN+rVV10 relaxation of a slab in our DFT code, 2 runs (30 to 64 atoms): 55 to 62 s each on 16 vCPUs (AMD EPYC).", "r²SCAN+rVV10 single point of a slab in our DFT code, 2 runs (30 to 64 atoms): 31 to 44 s each on 16 vCPUs (AMD EPYC)."]}